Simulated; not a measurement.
{"formula": "Cs7Nb(SO4)6", "space_group": "R-3", "property": "Bader charges", "method": {"name": "r²SCAN, with Bader's analysis of the density", "program": "our DFT code", "known_error": "In our tests on over 100 crystals, our DFT code's and VASP's mean charges of an element differed by 0.01 e in the median, and by about 0.3 e at most, in perchlorates, where our DFT code's match a calculation with all the electrons."}, "notes": ["Sites are numbered by element in the order of the structure's list, and are given only where an element's atoms differ by 0.05 e or more.", "A Bader charge is not an oxidation state: in a salt it's usually smaller, and in an alloy it also counts how the atoms share the space.", "Our own script averages the atoms' charges, and gives any maximum of the density on a bond between two like atoms of a non-metal or metalloid to those atoms.", "The remaining notes are on the crystal's structure and ground state.", "In a wide-gap oxide of Ti, V, Nb, Ta, Mo or W, the gap in r²SCAN is typically 0 to 15% below the measured edge of absorption, by our tests."], "values": {"mean_charges_e": {"Cs": 0.92, "Nb": 2.97, "S": 4.06, "O": -1.41}, "charges_of_unlike_sites_e": {"O1": -1.32, "O2": -1.44, "O3": -1.43, "O4": -1.43}, "mean_basin_volumes_Å3": {"Cs": 36.8, "Nb": 9.0, "S": 3.7, "O": 17.8}}, "structure": {"cell": {"a": 16.601, "c": 9.432}, "sites": [["Cs", "3a", 0, 0, 0], ["Cs", "18f", 0.0321, 0.4382, 0.7564], ["Nb", "3b", 0, 0, 0.5], ["S", "18f", 0.0352, 0.1807, 0.7184], ["O", "18f", 0.007, 0.9066, 0.3798], ["O", "18f", 0.0283, 0.8442, 0.1615], ["O", "18f", 0.0394, 0.2561, 0.633], ["O", "18f", 0.0712, 0.8731, 0.7619]], "relaxed_in": "r²SCAN", "starting_structure": "a guess, made by putting other elements into another crystal's structure, and relaxing or resizing it with learned potentials"}, "ground_state": {"method": "r²SCAN", "program": "our DFT code", "energy_above_hull_meV_per_atom": 0, "magnetic_order": "none"}, "notes_on_the_results": {"notes": ["The basins leave out 4% of the cell, where the density is under 0.001 electrons per bohr³."]}, "run_times": {"this_property": ["Our DFT code, r²SCAN single point with Bader charges (38 atoms, 4×4×4 k-mesh): 31 s on 16 vCPUs (Intel Xeon)."]}}